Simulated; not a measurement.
{"what": "One Ne atom of 25 eV hits bare Si(100), with buckled dimers (p(2×2)), after adding 13.5 F per nm², along the normal, as an ion from a plasma would", "aimed_at": "a point 0.1 Å from the highest Si atom", "series": "Other records change one of the energy, the projectile, the angle, the aim and the surface.", "method": "Born–Oppenheimer dynamics on r²SCAN forces from plane-wave PAW DFT in VASP, at a cutoff of 400 eV, with the PAW files Si_GW, H_GW, F_GW_new and Ne_GW, the Γ point, Gaussian smearing of 0.08 eV and no dipole correction. Our script moved the atoms by velocity Verlet, with a varying time step. The slab was relaxed in r²SCAN, to forces of 0.04 eV/Å, and starts at rest, with no thermal or zero-point motion. The Ne arrives as a neutral atom with 25 eV far from the surface, and stands for an ion that has been neutralised on its way in. The atoms at the slab's back are on weak springs, with friction and a mass of at least 16 daltons, so that they take up the shock as a deep solid would. Atoms over 6.1 Å to the side of the first contact have a weaker friction, which takes up what would have spread sideways, unless the projectile has touched them or they're off their sites. Spin-polarised states are tried as atoms come loose. They're also tried every 70 steps while a bond is broken. If a trial's state is lower, and the atom or group that gains the moment is loose, that gets the difference back as motion, having been pulled back by too high a state. Otherwise the difference is lost. Whatever comes clear of the slab is taken out of the cell, and its energy is corrected for the rest of its way by calculating it and the slab apart. The run ends 60 fs after the last atom had 1 eV or was on its way out, or at a limit of time or steps. It goes on for up to 510 fs after the hardest collision while a halogen, or a projectile heavier than He, is driven in and most of the energy is potential, since it may then rebound. If a bond has changed, an atom other than H is over 2 Å from its place, or the slab has gained or lost an atom, it's then relaxed with its back held, which is a sudden quench.", "surface": "The slab was cut from the bulk crystal, with 7 atomic layers and an H-capped back. The lowest 2 layers and their H are held. The p(2×2) buckling stands in for the real face's closely related c(4×2). The modified layer is the lowest of 15,369 structures that a search on learned potentials tried, of which r²SCAN+rVV10 in our DFT code relaxed and ranked the best. It needn't be the form that a plasma leaves. For this impact it was repeated sideways, to 2 times the area. The cell is Si₁₁₂F₃₂H₃₂, over 236 Å², and 10.9 Å thick. Here only 64 atoms count as its back, and the rest are free. Before the impact, as judged by distance, 32 of the cell's 32 F atoms are already bonded to the host (as 4 SiF, 8 SiF₂ and 4 SiF₃).", "known_errors": "This is one trajectory, and no yield or mean. The first collision changes smoothly with the aim and the energy, but what leaves and what damage stays can change wholly with a shift of a few tenths of an Å, as a real surface's vibrations would bring. The surface is undamaged, where one under a plasma is soon disordered. The electrons stay in their ground state, so an ion's neutralisation energy and any heating of the electrons are left out. Along the part of its path that lies no more than 1 Å outside the slab, Lindhard and Scharff's formula puts the projectile's loss to them at 0.5 eV (2% of its energy), which is only a rough guide for so slow an atom. The usual cells' sizes and frictions were tested with the learned potential NEP89 and a ZBL repulsion, on 780 impacts of Ar at 25 to 75 eV on 13 surfaces, against cells of about 800 to 1,500 atoms, which for the amorphous ones were wider but no deeper. The projectile's fate was the same in 97%, and the energy that it kept differed by a mean 0.4% of the impact's. Where either cell lost an atom off its top, both lost as many in about 70%. The counts of broken bonds differed by 28% of their mean. This sort of impact hasn't been checked against measurements.", "depths": "Depths count down from the host's top, which is the highest atom of its own elements in the slab at rest, outside any loose molecule, and are negative above that. Bonds are judged by distance.", "first_atoms_near_the_line_of_flight_in_r²SCAN": [{"atom": "F", "depth_Å": -0.78, "off_the_line_by_Å": 1.3, "bonded_to": "1 Si", "its_shortest_bond_Å": 1.6, "Bader_charge_e": -0.83}, {"atom": "F", "depth_Å": -0.59, "off_the_line_by_Å": 1.5, "bonded_to": "1 Si", "its_shortest_bond_Å": 1.59, "Bader_charge_e": -0.83}, {"atom": "Si", "depth_Å": 0.0, "off_the_line_by_Å": 0.1, "bonded_to": "2 Si and 2 F", "its_shortest_bond_Å": 1.59, "Bader_charge_e": 1.69}, {"atom": "Si", "depth_Å": 2.37, "off_the_line_by_Å": 0.18, "bonded_to": "4 Si", "its_shortest_bond_Å": 2.33}], "outcome_in_r²SCAN": "The Ne is reflected, and keeps 5.60 eV (22.4% of its energy). Nothing else leaves within 275 fs. Once relaxed, atoms of the slab that have moved by over 1 Å: 2 Si and 4 F (the deepest began 3.5 Å beneath the host's top), of which 1 took a like atom's place (1 with no change of bonds, as when a group turns). The furthest move is 2.97 Å. Bonds between its remaining atoms that are broken: 2 Si–Si and 1 Si–F. New ones: 1 Si–Si and 1 Si–F (1.63 to 2.44 Å).", "the_trajectory_in_r²SCAN": {"fs": 275, "steps": 120, "the_projectile's_greatest_depth_Å": -1.06, "its_closest_approaches_Å": {"F": 1.56, "Si": 1.2}, "falls_to_a_lower_electronic_state": ["0.06 eV at 128 fs"], "what_came_clear": [{"what": "Ne", "through": "the top", "clear_after_fs": 72, "kinetic_energy_far_away_eV": 5.6, "degrees_from_the_normal": 39, "turned_by_degrees": 141, "cost_of_the_rest_of_its_way_when_taken_out_eV": -0.01}], "greatest_kinetic_energy_of_one_of_the_slab's_atoms_eV": {"Si": {"in_the_trajectory": 8.14, "from_a_head-on_collision_of_two_free_atoms": 24.33}, "F": {"in_the_trajectory": 3.25, "from_a_head-on_collision_of_two_free_atoms": 24.98}}, "where_the_energy_is_at_the_end_eV": {"the_motion_of_all_that_left": 5.6, "the_motion_of_all_that_stayed": 7.4, "potential_energy": 9.21, "taken_up_by_friction": 3.09, "lost_in_changes_of_electronic_state": 0.06, "lost_by_the_total's_error": -0.36}, "some_steps": {"columns": ["fs", "the projectile's depth, Å", "its kinetic energy, eV", "its nearest atom, Å", "the slab's kinetic energy, eV", "the potential energy, eV"], "rows": [[0.8, -3.3, 25.0, "F 2.83", 0.0, 0.0], [5.0, -2.65, 24.8, "F 2.27", 0.0, 0.2], [9.3, -2.0, 22.64, "F 1.79", 0.05, 2.28], [14.1, -1.37, 12.96, "Si 1.38", 1.51, 10.5], [17.6, -1.09, 2.91, "Si 1.20", 6.89, 15.31], [24.9, -1.21, 4.17, "Si 1.87", 11.92, 9.03], [34.4, -1.67, 5.32, "Si 2.57", 11.76, 8.08], [43.4, -2.16, 5.54, "F 2.50", 12.81, 6.83], [52.3, -2.66, 5.59, "F 2.53", 10.06, 9.53], [61.2, -3.17, 5.6, "F 2.78", 6.6, 12.99], [70.1, -3.67, 5.59, "F 3.18", 5.56, 14.02], [110.9, null, null, null, 5.94, 13.17], [235.8, null, null, null, 7.47, 9.77]]}}, "the_hardest_collision": {"about": "The step with the greatest force on the projectile, before anything had left. Its potential energy counts from the slab at rest and the projectile far away, and is a single point in each method on r²SCAN's structures. ", "fs": 17.6, "depth_Å": -1.09, "nearest_atom": "Si", "distance_Å": 1.2, "the_projectile's_kinetic_energy_eV": 2.91, "potential_energy_eV": {"r²SCAN": 15.31, "r²SCAN+rVV10": 15.22, "PBEsol": 15.11, "RPBE": 16.18}, "the_methods'_spread": "1.07 eV, which is 4% of the impact's energy"}, "afterwards": {"about": "The slab was relaxed in r²SCAN to forces of 0.07 eV/Å, which can leave a few tenths of an eV of strain. The lasting energy is that of this slab, and of each atom or group that was taken out, relaxed and at rest, over the untouched slab's and the free projectile's. The other methods' are single points on r²SCAN's structures. One k-point couples the damage to its periodic images, so each method's value includes +0.12 eV, by which a shifted 2×2 mesh changes r²SCAN's on the same structures.", "lasting_energy_eV (negative is downhill)": {"r²SCAN": 3.37, "r²SCAN+rVV10": 3.39, "PBEsol": 3.15, "RPBE": 2.97}, "methods_on_its_sign": "they agree", "starting_places_with_no_like_atom_within_1_Å": "2 Si and 3 F", "the_furthest_moves_of_over_1_Å": ["F from -0.86 1.23 0.59 to 0.49 2.63 -1.66", "F from 1.29 -0.11 0.78 to -0.19 1.08 0.55", "F from 2.15 4.71 0.37 to 3.79 4.75 0.79", "Si from -0.09 -0.03 0.00 to -1.01 -0.03 1.38", "F from 1.13 2.60 -0.54 to 1.48 3.83 0.39", "Si from -1.14 1.74 -3.52 to -0.60 2.23 -2.82"]}, "tests": [{"test": "The whole impact again in PBEsol, on the slab relaxed in that at the same lattice", "outcome": "The Ne is reflected, and keeps 5.51 eV (22.0% of its energy). Knocked off the top: SiF₂. Once relaxed, atoms of the slab that have moved by over 1 Å: 2 F (the deepest began 0.3 Å above the host's top). The furthest move is 2.03 Å. Bonds between its remaining atoms that are broken: none. New ones: 1 Si–Si (2.31 Å).", "the_projectile's_greatest_depth_Å": -1.07, "the_fastest_recoil_eV": 7.94}, {"test": "The whole impact again in RPBE, on the slab relaxed in that at the same lattice", "outcome": "The Ne is reflected, and keeps 5.69 eV (22.8% of its energy). Nothing else leaves within 575 fs. Once relaxed, atoms of the slab that have moved by over 1 Å: 2 Si and 5 F (the deepest began 0.6 Å beneath the host's top). The furthest move is 3.19 Å. Bonds between its remaining atoms that are broken: 1 Si–Si and 1 Si–F. New ones: 2 Si–F and 1 Si–Si (1.78 to 2.35 Å).", "the_projectile's_greatest_depth_Å": -1.08, "the_fastest_recoil_eV": 7.88}], "starting_structure": {"about": "36 atoms at and beneath the first contact, relaxed in r²SCAN. All places are in Cartesian Å, with x and y from the aim, and z from the host's top. The line of flight crosses x = y = 0 at z = 0.00.", "cell": [[10.872, 10.872, 0.0], [-10.872, 10.872, 0.0], [0.0, 0.0, 24.9]], "r²SCAN_gap_on_these_k-points_eV": 1.62, "atoms": ["F -1.68 -3.01 0.98", "F 3.28 2.53 0.93", "F 1.29 -0.11 0.78", "F 1.56 -3.60 0.70", "F -0.86 1.23 0.59", "F -0.97 4.36 0.53", "F 4.32 -0.94 0.50", "F -3.47 1.03 0.39", "F 2.15 4.71 0.37", "Si -0.09 -0.03 0.00", "Si -1.03 -2.13 -0.19", "Si 2.54 3.30 -0.23", "F -4.46 -3.15 -0.53", "F 1.13 2.60 -0.54", "Si 1.05 -3.25 -0.78", "F -2.50 -4.98 -0.81", "Si -4.03 1.87 -0.85", "Si -1.37 4.74 -0.96", "F 2.97 0.66 -1.01", "Si 3.97 -0.62 -1.02", "Si 2.79 -2.31 -2.12", "Si -2.49 3.08 -2.14", "Si 0.28 -4.99 -2.16", "Si -5.19 0.40 -2.23", "Si 3.51 3.65 -2.31", "Si -1.87 -1.82 -2.35", "Si -0.17 -0.07 -2.37", "Si -3.75 -0.93 -3.48", "Si -1.14 1.74 -3.52", "Si 4.38 1.84 -3.56", "Si -1.04 -3.63 -3.59", "Si 1.58 -0.97 -3.61", "Si 0.27 3.14 -4.81", "Si 2.95 0.48 -4.86", "Si -2.50 0.44 -4.92", "Si 0.29 -2.33 -5.00"]}, "run_times": ["r²SCAN relaxation in VASP (176 atoms): 3,871 s on 32 vCPUs (AMD EPYC).", "single points of a free atom or molecule in VASP, in several spin states (r²SCAN) (1 atoms): 35 s on 16 vCPUs (AMD EPYC).", "a leg of a r²SCAN trajectory in VASP, 3 runs (177 atoms): 817 to 7,291 s each on 32 vCPUs (AMD EPYC, Intel Xeon).", "r²SCAN relaxation in VASP, after an impact (176 atoms): 4,089 s on 32 vCPUs (Intel Xeon).", "single points in VASP (r²SCAN, r²SCAN+rVV10, PBEsol, RPBE), 3 runs (176 to 177 atoms): 505 to 626 s each on 32 vCPUs (AMD EPYC).", "single points of a free atom or molecule in VASP, in several spin states (r²SCAN, r²SCAN+rVV10, PBEsol, RPBE) (1 atoms): 72 s on 16 vCPUs (AMD EPYC).", "single point in VASP (r²SCAN), 2 runs (176 atoms): 646 to 701 s each on 32 vCPUs (AMD EPYC).", "r²SCAN single point in VASP, with Bader's charges by critic2 (176 atoms): 1,008 s on 32 vCPUs (AMD EPYC).", "PBEsol relaxation in VASP (176 atoms): 1,102 s on 32 vCPUs (AMD EPYC).", "single points of a free atom or molecule in VASP, in several spin states (PBEsol), 2 runs (1 to 3 atoms): 21 to 84 s each on 16 vCPUs (AMD EPYC).", "a leg of a PBEsol trajectory in VASP, 2 runs (177 atoms): 5,098 to 7,253 s each on 32 vCPUs (AMD EPYC).", "PBEsol relaxation in VASP, after an impact (173 atoms): 1,547 s on 32 vCPUs (Intel Xeon).", "RPBE relaxation in VASP (176 atoms): 1,746 s on 32 vCPUs (AMD EPYC).", "single points of a free atom or molecule in VASP, in several spin states (RPBE) (1 atoms): 22 s on 16 vCPUs (AMD EPYC).", "a leg of a RPBE trajectory in VASP, 2 runs (177 atoms): 7,115 to 7,236 s each on 32 vCPUs (AMD EPYC).", "RPBE relaxation in VASP, after an impact (176 atoms): 2,692 s on 32 vCPUs (AMD EPYC)."]}